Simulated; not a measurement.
{"formula": "CsAuI6", "space_group": "P-1", "property": "orbital make-up of the electronic states", "method": {"name": "r²SCAN+rVV10, with Löwdin's projections of the states", "program": "our DFT code", "known_error": "In our tests on 61 crystals, our DFT code and VASP agreed within 0.05 eV on a centre and 1 point on a share nine times in ten, but another choice of orbitals often changes a share by 10 to 60% of itself, and typically moves a centre by 0.1 eV, or by 0.3 for an early metal's d and 0.7 for a metal's p."}, "notes": ["Our DFT code projects the states on free atoms' orbitals, made orthogonal by Löwdin's method, and our own script averages over energy, so counts and shares are approximate.", "A shell's centre is the mean energy of the middle 80% of its filled states, over all its element's atoms, and its marks are the means around their 10% and 90% points. Its count includes its share of the bonds, so a formally empty shell has one too.", "Energies are from the valence-band top, and states are counted down to −12 eV, or −17 for Cs 5p and I 5p. A shell may have gaps between its marks, so its centre is a mean and needn't be a level. Weight in a distant band can pull a mark far out, and the centre too.", "The shares of the highest filled and the lowest empty state are means over any states that are degenerate with them. Those within 0.3 eV can differ, since a flatter band nearby can outweigh that state.", "The rest of the states lies in shells that aren't named, such as most elements' outer s, or in no orbital, as between the atoms. Most metals' empty p shells aren't projected on, so their neighbours' counts and shares take in part of that weight.", "The empty d shell of Cs isn't projected on, so the other atoms' shares take in part of that weight.", "These states are calculated without spin–orbit coupling, which would split Au 5d, Cs 5p and I 5p."], "caution": "The crystal's structure or ground state is in some doubt; see the notes after the results.", "structure": {"cell": {"a": 6.398, "b": 7.559, "c": 7.422, "alpha": 98.36, "beta": 101.38, "gamma": 104.61}, "sites": [["Cs", "1a", 0, 0, 0], ["Au", "1f", 0.5, 0, 0.5], ["I", "2i", 0.212, 0.5675, 0.1242], ["I", "2i", 0.2747, 0.2339, 0.5982], ["I", "2i", 0.3698, 0.7921, 0.7393]], "relaxed_in": "r²SCAN+rVV10", "starting_structure": "a guess, made by putting other elements into another crystal's structure, and relaxing or resizing it with learned potentials"}, "values": {"filled_shells": {"Cs 5p": {"electrons_per_atom": 6.0, "centre_eV": -7.58, "lower_mark_eV": -7.7, "upper_mark_eV": -7.5}, "Au 5d": {"electrons_per_atom": 9.4, "centre_eV": -4.3, "lower_mark_eV": -5.3, "upper_mark_eV": -2.5}, "I 5p": {"electrons_per_atom": 5.2, "centre_eV": -1.77, "lower_mark_eV": -4.3, "upper_mark_eV": -0.5}}, "shares_within_0.3_eV_of_the_valence_band_top_percent": {"I 5p": 97, "Au 5d": 1, "the rest": 1}, "shares_within_0.3_eV_of_the_conduction_band_bottom_percent": {"I 5p": 77, "Au 5d": 19, "the rest": 4}, "shares_of_the_highest_filled_state_percent": {"I 5p": 97, "Au 5d": 2, "the rest": 1}, "shares_of_the_lowest_empty_state_percent": {"I 5p": 75, "Au 5d": 20, "the rest": 4}}, "ground_state": {"method": "r²SCAN+rVV10", "program": "our DFT code", "energy_above_hull_meV_per_atom": 11, "magnetic_order": "none"}, "notes_on_the_results": {"notes": ["The highest energy at which Cs 5p holds most of the states is −7.46 eV, and the next band begins 2.00 eV above that.", "The remaining notes are on the crystal's structure and ground state.", "The crystal's relaxation moved far from the starting structure.", "In our tests on compounds of Rh, Ir, Pd, Pt or Au with oxygen or a halogen, so narrow a gap in r²SCAN+rVV10 was typically 45 to 65% narrower than HSE06's, which may itself be too wide."]}, "run_times": {"this_property": ["Our DFT code, r²SCAN+rVV10 single point with density of states (8 atoms, 80 k-points, 576-point k-mesh for the density of states): 43 s on 16 vCPUs (Intel Xeon)."]}}